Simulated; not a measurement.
{"series": "Local modes of an interstitial H paired with another defect, in wurtzite ZnO", "what_changes": "the partner, with the pair's charge", "about": "These values are gathered from the members' own records, and the series may have further members that aren't given here. A pair of members is compared in the methods that have both. The methods disagree on it if two put it in opposite orders, each by more than any stated margin, and it's otherwise too close to tell if one is within that margin. Signs are counted likewise. A percentage is null where the mean size is within the margin. Agreement between methods doesn't show that they're right.", "quantities": [{"quantity": "the harmonic wavenumber of the highest local vibrational mode of the defect's light atoms and their neighbours, in cm⁻¹", "methods_and_checks": ["Plane-wave PAW DFT in VASP, by finite displacements, in cells of 64 to 224 sites. Each method relaxes the defect itself, on one fixed lattice. A mode counts as local only outside the host's phonon bands, so a defect with none may still vibrate faster than one whose mode lies in a gap between them. Another method's value is for the mode that is highest in r²SCAN, though it may not be that method's own highest. It's r²SCAN's value times their ratio, which may be from a smaller cell or fewer k-points. A small v is a vacancy. For modes of H, r²SCAN passed a check against 43 measured lines, mostly stretches, in Si, Ge, III–V and II–VI compounds and oxides. Taking the anharmonic fundamental where one is given, it was 3.3% off on average and 12% at worst, and its changes between defects in one host were 15% off, with the right sign in all 61 that were over 3%. Ten of those stretches have only a harmonic value, which was 5% too high on average. With the same anharmonic shifts, HSE06 was about 4% off (mostly too high), PBEsol 6% (mostly too low) and RPBE 3%."], "members": [{"member": "v_O–H_i(+1)", "note": "In r²SCAN it lies 52% above the host's phonon bands. The light atom with the largest share is H (96%), which is nearest to Zn at 1.91 Å and Zn at 1.92 Å. The H is substitutional.", "r²SCAN": 889.0, "HSE06": 895.0, "PBEsol": 863.0}, {"member": "v_Zn–H_i(-1)", "note": "In r²SCAN it lies 496% above the host's phonon bands. The light atom with the largest share is H (94%), which is nearest to O at 0.98 Å.", "r²SCAN": 3481.0, "HSE06": 3581.0, "PBEsol": 3332.0, "RPBE": 3358.0}, {"member": "H_i–H_i(0)", "note": "In r²SCAN it lies 634% above the host's phonon bands. The light atom with the largest share is H (51%), which is nearest to H at 0.74 Å.", "r²SCAN": 4285.0, "HSE06": 4328.0, "PBEsol": 3948.0, "RPBE": 4194.0}, {"member": "Li_Zn–H_i(0)", "note": "In r²SCAN it lies 540% above the host's phonon bands. The light atom with the largest share is H (94%), which is nearest to O at 0.97 Å.", "r²SCAN": 3738.0, "HSE06": 3828.0, "PBEsol": 3588.0, "RPBE": 3667.0}, {"member": "N_O–H_i(0)", "note": "In r²SCAN it lies 465% above the host's phonon bands. The light atom with the largest share is H (93%), which is nearest to N at 1.03 Å.", "r²SCAN": 3300.0, "HSE06": 3363.0, "PBEsol": 3149.0, "RPBE": 3248.0}, {"member": "Na_Zn–H_i(0)", "note": "In r²SCAN it lies 513% above the host's phonon bands. The light atom with the largest share is H (94%), which is nearest to O at 0.97 Å.", "r²SCAN": 3576.0, "HSE06": 3661.0, "PBEsol": 3400.0, "RPBE": 3499.0}, {"member": "Mg_Zn–H_i(+1)", "note": "In r²SCAN it lies 533% above the host's phonon bands. The light atom with the largest share is H (94%), which is nearest to O at 0.97 Å.", "r²SCAN": 3692.0, "HSE06": 3825.0, "PBEsol": 3534.0, "RPBE": 3616.0}, {"member": "S_O–H_i(+1)", "note": "In r²SCAN it lies 496% above the host's phonon bands. The light atom with the largest share is H (94%), which is nearest to O at 0.98 Å.", "r²SCAN": 3477.0, "HSE06": 3592.0, "PBEsol": 3292.0, "RPBE": 3336.0}, {"member": "Cu_Zn–H_i(+1)", "note": "In r²SCAN it lies 507% above the host's phonon bands. The light atom with the largest share is H (94%), which is nearest to O at 0.97 Å and Cu at 1.95 Å.", "r²SCAN": 3545.0, "HSE06": 3770.0, "PBEsol": 3363.0, "RPBE": 3458.0}, {"member": "Cu_Zn–H_i(0)", "note": "In r²SCAN it lies 463% above the host's phonon bands. The light atom with the largest share is H (94%), which is nearest to O at 0.99 Å and Cu at 1.94 Å.", "r²SCAN": 3288.0, "HSE06": 3506.0, "PBEsol": 3139.0, "RPBE": 3237.0}, {"member": "Ag_Zn–H_i(0)", "note": "In r²SCAN it lies 478% above the host's phonon bands. The light atom with the largest share is H (94%), which is nearest to O at 0.98 Å and Ag at 1.96 Å.", "r²SCAN": 3376.0, "HSE06": 3567.0, "PBEsol": 3200.0, "RPBE": 3316.0}, {"member": "Sn_Zn–H_i(+1)", "note": "In r²SCAN it lies 508% above the host's phonon bands. The light atom with the largest share is H (95%), which is nearest to O at 0.97 Å.", "r²SCAN": 3550.0, "HSE06": 3639.0, "PBEsol": 3334.0, "RPBE": 3433.0}], "agreement": {"margin": 10.0, "all methods": {"on_each_member's_sign": {"agree": 12, "disagree": 0}, "on_each_pair's_order": {"agree": 60, "disagree": 3, "too_close_to_tell": 3}}, "HSE06 against r²SCAN": {"on_each_member's_sign": {"agree": 12, "disagree": 0}, "on_each_pair's_order": {"agree": 61, "disagree": 2, "too_close_to_tell": 3}, "mean_difference": 113.0, "mean_absolute_difference_as_percent_of_the_mean_size": 3.4, "mean_absolute_difference_in_changes_between_members_as_percent_of_their_mean_size": 11.5}, "PBEsol against r²SCAN": {"on_each_member's_sign": {"agree": 12, "disagree": 0}, "on_each_pair's_order": {"agree": 62, "disagree": 0, "too_close_to_tell": 4}, "mean_difference": -171.0, "mean_absolute_difference_as_percent_of_the_mean_size": 5.1, "mean_absolute_difference_in_changes_between_members_as_percent_of_their_mean_size": 10.0}, "RPBE against r²SCAN": {"on_each_member's_sign": {"agree": 11, "disagree": 0}, "on_each_pair's_order": {"agree": 53, "disagree": 0, "too_close_to_tell": 2}, "mean_difference": -86.0, "mean_absolute_difference_as_percent_of_the_mean_size": 2.4, "mean_absolute_difference_in_changes_between_members_as_percent_of_their_mean_size": 12.0}}}]}